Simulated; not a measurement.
{"material": "amorphous Si₆₉Sr₃₁ oxynitride with 35% N", "family": "silicate, aluminate and oxynitride glasses", "design": {"Al": 0, "Mg": 0, "Sr": 31, "La": 0, "Y": 0, "Sc": 0, "Ta": 0, "Ti": 0, "nitrogen": 35}, "nominal_atomic_percent": {"Si": 28.3, "Sr": 12.71, "O": 38.34, "N": 20.65}, "method": "One small cell of this glass, which a learned potential quenched from the melt. r²SCAN in the DFT code relaxed the atoms without spin, in a cell whose volume the potential had set, and HSE06 was run on the result. A gap lies between a cell's highest filled and lowest empty levels at Γ, so tail and defect states count. The formation energy is from the elements' crystals and O₂ and N₂ molecules, with no correction. The quench is many orders of magnitude faster than any real melt's, and the glass has no hydrogen or pores, so a deposited film may be denser or lighter. This composition may crystallise, unmix or lose nitrogen when it is really melted.", "check_against_measurements": "None of these values has been checked against measurements.", "atoms_in_the_cell": {"N": 16, "O": 30, "Si": 22, "Sr": 10}, "shows_crystalline_order": false, "formation_energy_ev_per_atom": -2.374, "r2scan_gap_ev": 3.575, "hse06_gap_ev": 4.448, "relaxation": {"converged": true, "steps": 7, "energy_change_ev": -0.11, "largest_force_left_ev_per_angstrom": 0.049}, "structure_from_the_learned_potential": {"cubic_cell_side_angstrom": 10.323, "positions_angstrom": {"N": [[2.517, 2.102, 4.126], [8.35, 5.386, 9.726], [4.026, 8.105, 6.002], [4.885, 1.098, 2.719], [5.737, 3.335, 5.702], [4.665, 2.286, 8.356], [0.544, 1.791, 6.035], [7.947, 7.452, 1.22], [0.853, 0.595, 0.914], [10.073, 6.826, 8.073], [6.155, 2.659, 0.56], [2.363, 6.268, 8.898], [5.644, 5.99, 4.775], [10.281, 0.746, 8.527], [6.873, 10.182, 1.832], [6.38, 9.123, 7.2]], "O": [[3.388, 6.951, 3.588], [0.919, 3.251, 0.006], [9.107, 5.078, 2.07], [8.226, 5.06, 4.512], [0.097, 3.711, 4.08], [0.333, 6.515, 0.516], [6.78, 0.197, 4.712], [3.976, 6.702, 0.782], [3.3, 4.725, 5.815], [8.834, 10.216, 6.265], [9.655, 4.063, 7.683], [6.96, 1.399, 6.993], [4.834, 0.292, 0.035], [1.075, 8.688, 9.712], [9.43, 9.434, 2.466], [10.282, 1.347, 3.401], [6.74, 3.54, 8.325], [7.74, 7.642, 4.936], [8.89, 9.666, 10.299], [5.19, 8.743, 3.581], [4.386, 3.904, 3.374], [7.745, 5.842, 6.965], [1.574, 9.553, 3.249], [4.863, 7.427, 8.643], [4.773, 4.833, 9.629], [2.602, 1.386, 9.513], [2.941, 2.597, 1.535], [3.899, 9.933, 7.964], [0.948, 9.414, 6.431], [0.346, 6.276, 3.916]], "Si": [[1.785, 2.006, 0.492], [4.695, 4.461, 5.037], [8.206, 9.109, 1.405], [9.629, 5.097, 3.639], [4.813, 8.588, 7.399], [7.182, 10.236, 6.3], [0.044, 0.381, 6.887], [0.145, 10.056, 9.823], [0.898, 7.047, 9.307], [0.445, 0.094, 2.497], [9.017, 5.49, 8.125], [5.881, 2.637, 7.167], [3.922, 6.32, 9.519], [3.705, 2.386, 3.027], [0.899, 2.245, 4.451], [9.02, 6.175, 0.758], [4.593, 7.427, 4.56], [5.546, 3.38, 9.481], [5.99, 10.173, 3.343], [4.049, 0.846, 9.017], [5.782, 1.127, 1.165], [7.293, 6.199, 5.378]], "Sr": [[2.179, 5.384, 2.177], [3.358, 8.846, 1.738], [9.856, 8.464, 4.683], [8.52, 2.974, 5.821], [2.865, 10.307, 5.413], [1.718, 3.337, 7.864], [6.046, 5.478, 1.838], [1.949, 6.662, 6.269], [7.576, 7.851, 8.861], [8.847, 2.791, 9.758]]}}, "structure_relaxed_by_dft": {"cubic_cell_side_angstrom": 10.323, "positions_angstrom": {"N": [[2.538, 2.12, 4.146], [8.394, 5.392, 9.739], [4.032, 8.088, 6.011], [4.886, 1.1, 2.721], [5.692, 3.304, 5.687], [4.67, 2.27, 8.358], [0.567, 1.768, 6.024], [7.968, 7.437, 1.256], [0.824, 0.597, 0.886], [10.098, 6.796, 8.063], [6.16, 2.639, 0.544], [2.38, 6.264, 8.918], [5.638, 5.973, 4.779], [10.226, 0.726, 8.507], [6.868, 10.17, 1.842], [6.394, 9.128, 7.212]], "O": [[3.399, 6.962, 3.584], [0.952, 3.243, 10.284], [9.174, 5.073, 2.084], [8.235, 5.06, 4.528], [0.115, 3.733, 4.13], [0.343, 6.536, 0.523], [6.736, 0.221, 4.732], [4.035, 6.717, 0.794], [3.271, 4.743, 5.79], [8.821, 10.236, 6.23], [9.619, 4.04, 7.646], [6.968, 1.411, 7.024], [4.833, 0.278, 0.044], [1.061, 8.682, 9.68], [9.432, 9.473, 2.472], [10.304, 1.393, 3.369], [6.707, 3.571, 8.305], [7.704, 7.643, 4.929], [8.877, 9.64, 10.305], [5.188, 8.743, 3.585], [4.37, 3.919, 3.342], [7.748, 5.874, 6.976], [1.588, 9.582, 3.229], [4.893, 7.418, 8.647], [4.758, 4.821, 9.637], [2.601, 1.35, 9.494], [2.93, 2.546, 1.526], [3.901, 9.91, 7.972], [0.922, 9.391, 6.41], [0.353, 6.282, 3.966]], "Si": [[1.785, 1.985, 0.456], [4.664, 4.452, 5.037], [8.223, 9.094, 1.418], [9.642, 5.105, 3.67], [4.835, 8.58, 7.402], [7.179, 10.254, 6.316], [0.038, 0.366, 6.876], [0.129, 10.044, 9.803], [0.907, 7.036, 9.305], [0.449, 0.12, 2.487], [9.024, 5.481, 8.118], [5.882, 2.637, 7.162], [3.94, 6.325, 9.528], [3.696, 2.389, 3.018], [0.915, 2.258, 4.448], [9.045, 6.162, 0.776], [4.601, 7.423, 4.569], [5.542, 3.379, 9.473], [5.98, 10.175, 3.358], [4.056, 0.825, 9.013], [5.775, 1.116, 1.171], [7.294, 6.201, 5.395]], "Sr": [[2.16, 5.399, 2.196], [3.346, 8.864, 1.715], [9.812, 8.464, 4.667], [8.53, 2.928, 5.785], [2.843, 10.318, 5.432], [1.73, 3.378, 7.838], [6.029, 5.547, 1.919], [1.929, 6.69, 6.27], [7.568, 7.845, 8.877], [8.859, 2.801, 9.753]]}}, "run_times": ["a learned potential's quench at 7 K/ps in LAMMPS, 4 melts to a run, 4 runs (397 to 400 atoms): 4,275 to 4,662 s each on 4 vCPUs (AMD EPYC).", "a learned potential's quench of 6 small cells in LAMMPS (78 atoms): 188 s on 4 vCPUs (AMD EPYC).", "r²SCAN relaxation, 6 runs (78 atoms): 23 to 56 s each on 16 vCPUs (AMD EPYC).", "r²SCAN single point, 6 runs (78 atoms): 6 to 10 s each on 16 vCPUs (AMD EPYC).", "HSE06 single point, 6 runs (78 atoms): 14 to 22 s each on 16 vCPUs (AMD EPYC)."]}